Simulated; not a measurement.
{"reaction": "ZrCl4 + CH3OH → Zr(CH3O)Cl3 + HCl", "what": "Protolysis in the gas: the CH3O of CH3OH takes the place of Cl on Zr, and that leaves with its H.", "about": "One reaction of two uncharged molecules in the gas. The first is a precursor for atomic layer or chemical vapour deposition, a fragment of one or the product of its earlier exchanges, and the other a co-reactant, etchant, by-product or radical that it may meet. Such reactions run where doses overlap, and are only analogues of those on a surface. The reaction was listed by rule, so the same pair may react faster in another way, and its molecules may never have been made. Each is taken as a monomer, though some, such as BH3 and many of Al's, dimerise. Formulas show which atoms are joined, and no multiple bonds.", "method": {"program": "PySCF 2.15.1, in Gaussian basis sets with density fitting. Elements beyond Kr have scalar-relativistic core potentials, and lighter ones no relativity.", "search": "The learned potential OrbMol-v2 searched each molecule's shapes, conformers and spins. It sought the path from random guesses with the bonds half made, and by drawing the free molecules together, and followed each saddle down on both sides. Isomers of one complex are taken to interconvert freely.", "structures": "The lowest few forms of each molecule and the lowest path's saddles were relaxed in ωB97X-D3(BJ), in def2-TZVP with def2-SVP on C and H. So were that path's intermediates, and the reactants' complex and the deepest one where the potential binds them by over 34 kJ/mol, in one whole spin. That functional also gave the harmonic vibrations (by finite differences), the dipoles, the Mayer bond orders and the Hirshfeld charges, whose free atoms are spherical, spin-restricted Hartree–Fock ones.", "energies": "Single points on those structures in def2-TZVPD, with no counterpoise correction. ωB97M-V is the main method, and each molecule has the spin that is lowest in it. Open shells are unrestricted, and so is a singlet saddle, pair's complex or molecule with a partly filled d shell, where ωB97X-D3(BJ) finds that lower. Those states were tested for stability only in that functional, from which the others start. The d⁰ molecules of Cr, Ru and Os were tested too, unless a doubt says otherwise, but are taken as open shells only where all four functionals prefer that by 8 kJ/mol or more, since exact exchange favours it. Other singlet molecules are restricted and untested. r²SCAN has no exact exchange, and usually puts barriers too low. Spin–orbit coupling is left out, but for the levels of free O, OH and halogen atoms, which are from separate first-order PBE0 runs in our DFT code.", "CCSD(T)": "On restricted Hartree–Fock orbitals with a frozen core, in def2-TZVPP, plus MP2's change on going to def2-QZVPP. It isn't extrapolated to a complete basis. Transition metals' outer s and p shells, and the d shells of Ga to Br and In to I, are correlated in these valence bases with no counterpoise correction, which overbinds their saddles and complexes (by up to 26 kJ/mol, or 39%, in a few tests in MP2).", "thermal_terms": "Ideal gases at 1 bar, of rigid rotors with unscaled harmonic vibrations, each in one conformer. The entropy of modes under about 100 cm⁻¹ is damped by Grimme's formula. All the methods share these terms.", "rates": "Transition-state theory from the free reactants over each saddle, with Eckart's tunnelling. That is in series with their meeting, as hard spheres 5 Å across, and with the products' parting, by detailed balance with such a meeting (or for a single product, with its falling apart at kT/h). They're forward rates, in the limit of high pressure, with any complex in a steady state. An error of 10 kJ/mol changes one eightfold at 300 °C. The shared entropies' error can be tenfold too, and isn't in the spread."}, "known_errors": ["Against measurements on small molecules, ωB97M-V missed three of our five marks. Its reaction enthalpies are off by 7 kJ/mol on average (8%) in 27 cases with no transition metal, which passed, and by 20 (24%) in 14 with one, which missed. Its 16 rates of abstraction are off threefold on average, which passed. Its 12 other rates are off twentyfold, and their changes between like cases by 106%, which missed. The worst are its only two of transition metals: Ti(NMe2)4 with NH3 is ten million times too slow, for no known reason, and Fe(CO)4 with H2, which changes spin, 20,000 times too fast. Its 20 activation energies are off by 7 kJ/mol (42%), which missed. In that order CCSD(T), which lacks that Ti case, is off by 6%, 16%, elevenfold, eightfold and 21%. Four more cases have no calculated rate. Nearly all the rates are of silanes and germanes, and none is of Mo, W, Ru, Rh or Ir, nor of an exchange between centres, a silylation, an addition to an oxo or a transfer of O.", "In 47 random cases with a rate, most of them small, a separate search from other random starts gave one over ten times higher in 1 (2%), by 300,000 times, and over ten times lower in 2.", "DFT refines only the potential's lowest saddle for a stage, unless that fails. "], "molecules": {"ZrCl4": {"spin": "singlet", "reacting_bonds": ["Zr–Cl 2.31 Å, order 1.12"], "charges_e": ["Zr +0.63"], "dipole_D": 0.01, "symmetry_number": 12}, "CH3OH": {"spin": "singlet", "reacting_bonds": ["H–O 0.96 Å, order 0.98"], "dipole_D": 1.78, "symmetry_number": 1}, "Zr(CH3O)Cl3": {"spin": "singlet", "reacting_bonds": ["Zr–O 1.87 Å, order 1.06"], "charges_e": ["Zr +0.69"], "dipole_D": 3.65, "symmetry_number": 3}, "HCl": {"spin": "singlet", "reacting_bonds": ["H–Cl 1.28 Å, order 0.99"], "dipole_D": 1.26, "symmetry_number": 1}}, "reaction_enthalpy_at_298_K_kJ_mol": {"ωB97M-V": -9.4, "PW6B95-D3(BJ)": -5.6, "PBE0-D3(BJ)": -3.1, "r²SCAN-D4": -5.3, "CCSD(T)": -10.7, "range": "7.6 kJ/mol, of values near zero", "signs": "agree"}, "of_which_zero_point_kJ_mol": -10.6, "reaction_entropy_at_298_K_J_mol_K": -2.8, "ωB97M-V_reaction_free_energy_at_1_bar_kJ_mol": {"100 °C": -7.8, "200 °C": -6.7, "300 °C": -5.7, "400 °C": -4.6}, "paths": [{"whole_spin": "singlet", "tries": 192, "path": "The lowest found. A lower one may exist.", "stages": [{"saddle_between": "the reactants' complex and the products' complex, by descents in DFT", "imaginary_mode_cm-1": "448i", "enthalpy_over_the_free_reactants_at_298_K_kJ_mol": {"ωB97M-V": -1.8, "PW6B95-D3(BJ)": 3.2, "PBE0-D3(BJ)": -2.6, "r²SCAN-D4": -9.0, "CCSD(T)": -2.9, "range": "12.2 kJ/mol, of values near zero", "signs": "differ"}, "of_which_zero_point_kJ_mol": -9.1, "entropy_at_298_K_J_mol_K": -149.7, "parting": ["Zr–Cl 2.77 Å, order 0.41", "H–O 1.41 Å, order 0.21"], "forming": ["Zr–O 2.00 Å, order 0.75", "H–Cl 1.42 Å, order 0.69"], "charge_on_the_first_reactants_atoms_e": -0.04, "structure_Å": "Zr 0.00 0.00 0.00; Cl 1.93 -0.97 0.87; Cl -1.98 -1.12 0.51; Cl 0.26 -1.62 -2.23; Cl -0.19 1.94 1.28; C 0.13 2.33 -2.26; H -0.71 2.45 -2.96; H 1.08 2.50 -2.79; H 0.03 3.06 -1.44; O 0.12 1.01 -1.73; H 0.23 -0.22 -2.41"}], "lowest_complexes_found": [{"what": "the reactants' complex", "enthalpy_over_the_free_reactants_at_298_K_kJ_mol": {"ωB97M-V": -79.4, "PW6B95-D3(BJ)": -72.7, "PBE0-D3(BJ)": -71.8, "r²SCAN-D4": -74.2, "range": "7.6 kJ/mol, 10% of their mean size", "signs": "agree"}, "entropy_at_298_K_J_mol_K": -137.7, "parting": ["Zr–Cl 2.36 Å, order 0.98", "H–O 0.97 Å, order 0.94"], "forming": ["Zr–O 2.32 Å, order 0.29", "H–Cl 2.66 Å, order 0.00"], "charge_on_the_first_reactants_atoms_e": -0.23}]}], "rates": {"°C": [100, 200, 300, 400], "log10_rate_constant_cm3_per_molecule_and_s": {"ωB97M-V": [-14.0, -14.0, -13.9, -13.8], "PW6B95-D3(BJ)": [-14.7, -14.5, -14.3, -14.2], "PBE0-D3(BJ)": [-13.9, -13.9, -13.8, -13.7], "r²SCAN-D4": [-13.0, -13.2, -13.2, -13.3], "CCSD(T)": [-13.9, -13.9, -13.8, -13.7], "range": [1.7, 1.3, 1.1, 0.9]}, "ωB97M-V_log10_chance_per_collision": [-4.7, -4.6, -4.6, -4.6], "ωB97M-V_limited_at_300_°C_by": "a saddle", "ωB97M-V_tunnelling_factor_at_the_highest_saddle": [1.0, 1.0, 1.0, 1.0]}, "run_times": ["search over shapes, conformers and spins, with the learned potential OrbMol-v2, 4 runs (2 to 9 atoms): 10 to 23 s each on 4 vCPUs (AMD EPYC, Intel Xeon).", "ωB97X-D3(BJ) relaxations and vibrations, and single points in four functionals, in PySCF, 2 runs (5 to 9 atoms): 164 to 237 s each on 8 vCPUs (AMD EPYC).", "ωB97X-D3(BJ) relaxations and vibrations, and single points in four functionals, in PySCF, 2 runs (2 to 6 atoms): 8 to 31 s each on 4 vCPUs (AMD EPYC).", "search for a reaction's path, with the learned potential OrbMol-v2, 2 runs (11 atoms): 150 to 282 s each on 16 vCPUs (Intel Xeon).", "ωB97X-D3(BJ) saddle search and vibrations, and single points in four functionals, in PySCF (11 atoms): 1,661 s on 8 vCPUs (AMD EPYC).", "ωB97X-D3(BJ) relaxation of a complex, its vibrations, and single points in four functionals, in PySCF (11 atoms): 821 s on 8 vCPUs (AMD EPYC).", "CCSD(T) in a triple-zeta basis, and MP2 in that and a quadruple-zeta one, in PySCF, 2 runs (9 to 11 atoms): 1,028 to 2,359 s each on 16 vCPUs (AMD EPYC).", "CCSD(T) in a triple-zeta basis, and MP2 in that and a quadruple-zeta one, in PySCF (5 atoms): 273 s on 8 vCPUs (AMD EPYC).", "CCSD(T) in a triple-zeta basis, and MP2 in that and a quadruple-zeta one, in PySCF, 2 runs (2 to 6 atoms): 4 to 21 s each on 4 vCPUs (AMD EPYC)."]}